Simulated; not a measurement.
{"formula": "Fr3AlH6", "space_group": "Fm-3m", "property": "band gap", "method": {"name": "HSE06, without phonons or spin–orbit coupling, but for the values that name the coupling", "program": "dft", "known_error": "In our tests on 150 semiconductors to which it gave 1 to 4 eV, HSE06 missed the measured gap by 0.3 eV on average, and was up to about 1 eV too narrow in ionic ones."}, "notes": ["HSE06's band edges were sought on its k-mesh, at points where the ground state's bands lie at or near their edges, and where its own levels pointed to a narrower gap. So a place that symmetry doesn't fix is usually taken from those bands, and is only rough.", "The change that spin–orbit coupling makes to the gap is from HSE06 made self-consistent with it.", "In our tests on 16 gaps under 4 eV, HSE06 with the coupling was 0.2 eV narrower than measured on average, and it can be 1 eV narrower in an ionic crystal.", "Coordinates of k are in the reciprocal axes of the conventional cell.", "The remaining notes are on the crystal's structure and ground state.", "Nearly all the compounds of Fr from which the hull is built are copies of like elements' compounds, so a missing competing phase is likelier than usual."], "values": {"band_gap_eV": 3.04, "gap_type": "indirect", "valence_top_at": "near k = (0.53, 0.53, 0)", "conduction_bottom_at": "Γ", "least_direct_gap_eV": 3.7, "least_direct_gap_at": "X", "band_gap_with_spin_orbit_eV": 2.92, "least_direct_gap_with_spin_orbit_eV": 3.71}, "structure": {"cell": {"a": 9.382}, "sites": [["Fr", "4a", 0, 0, 0], ["Fr", "8c", 0.25, 0.25, 0.25], ["Al", "4b", 0.5, 0.5, 0.5], ["H", "24e", 0.3106, 0, 0]], "relaxed_in": "r²SCAN", "starting_structure": "a guess, made by putting other elements into another crystal's structure, with its cell estimated from like compounds, by learned potentials and a fit to DFT's volumes"}, "ground_state": {"method": "r²SCAN", "program": "dft", "energy_above_hull_meV_per_atom": 11, "band_gap_eV": 2.66, "band_gap_with_spin_orbit_eV": 2.57, "magnetic_order": "none"}, "notes_on_the_results": {"notes": ["The remaining notes are on the crystal's structure and ground state.", "The crystal's relaxation began in space group Immm with 10 atoms in the primitive cell, and ended within 0.03 Å of the higher symmetry of space group Fm-3m."]}, "run_times": {"this_property": ["HSE06 single point with band energies, 2 runs (10 atoms): 9 s (16 k-points, bands at 2 k-points) and 21 s (48 k-points, bands at 7 k-points) on 16 vCPUs (Intel Xeon).", "HSE06+SOC single point with band energies (10 atoms, 16 k-points, bands at 2 k-points): 2.7 min on 32 vCPUs (Intel Xeon).", "Together these used 95 vCPU-minutes."]}}